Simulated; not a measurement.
{"formula": "Ac2P3N7", "space_group": "C2/c", "property": "Bader charges", "method": {"name": "r²SCAN, with Bader's analysis of the density", "program": "our DFT code", "known_error": "In our tests on over 100 crystals, our DFT code's and VASP's mean charges of an element differed by 0.01 e in the median, and by about 0.3 e at most, in perchlorates, where our DFT code's match a calculation with all the electrons."}, "notes": ["Sites are numbered by element in the order of the structure's list, and are given only where an element's atoms differ by 0.05 e or more.", "A Bader charge is not an oxidation state: in a salt it's usually smaller, and in an alloy it also counts how the atoms share the space.", "Our own script averages the atoms' charges, and gives any maximum of the density on a bond between two like atoms of a non-metal or metalloid to those atoms.", "The values leave out spin–orbit coupling.", "The remaining notes are on the crystal's structure and ground state.", "The gap in r²SCAN is typically 20 to 30% too narrow, by our tests."], "values": {"mean_charges_e": {"Ac": 2.21, "P": 3.54, "N": -2.15}, "charges_of_unlike_sites_e": {"P1": 3.58, "P2": 3.52, "N1": -2.18, "N2": -2.18, "N3": -2.08, "N4": -2.17}, "mean_basin_volumes_Å3": {"Ac": 21.7, "P": 3.6, "N": 14.6}}, "structure": {"cell": {"a": 7.937, "b": 10.694, "c": 7.9, "beta": 110.74}, "sites": [["Ac", "8f", 0.2294, 0.0442, 0.478], ["P", "4e", 0, 0.745, 0.25], ["P", "8f", 0.1156, 0.271, 0.1335], ["N", "4e", 0, 0.3397, 0.25], ["N", "8f", 0.0308, 0.3427, 0.9306], ["N", "8f", 0.1085, 0.124, 0.1329], ["N", "8f", 0.1776, 0.1656, 0.7716]], "relaxed_in": "r²SCAN", "starting_structure": "a guess, made by putting other elements into another crystal's structure, and relaxing or resizing it with learned potentials"}, "ground_state": {"method": "r²SCAN", "program": "our DFT code", "energy_above_hull_meV_per_atom": 0, "magnetic_order": "none"}, "run_times": {"this_property": ["Our DFT code, r²SCAN single point with Bader charges (24 atoms, 144 k-points): 17 s on 16 vCPUs (AMD EPYC)."]}}